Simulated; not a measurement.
{"formula": "Sr3As14", "space_group": "P2_1/c", "property": "orbital make-up of the electronic states", "method": {"name": "r²SCAN+rVV10, with Löwdin's projections of the states", "program": "our DFT code", "known_error": "In our tests on 61 crystals, our DFT code and VASP agreed within 0.05 eV on a centre and 1 point on a share nine times in ten, but another choice of orbitals often changes a share by 10 to 60% of itself, and typically moves a centre by 0.1 eV, or by 0.3 for an early metal's d and 0.7 for a metal's p."}, "notes": ["Our DFT code projects the states on free atoms' orbitals, made orthogonal by Löwdin's method, and our own script averages over energy, so counts and shares are approximate.", "A shell's centre is the mean energy of the middle 80% of its filled states, over all its element's atoms, and its marks are the means around their 10% and 90% points. Its count includes its share of the bonds, so a formally empty shell has one too.", "Energies are from the valence-band top, and states are counted down to −17 eV. A shell may have gaps between its marks, so its centre is a mean and needn't be a level. Weight in a distant band can pull a mark far out, and the centre too.", "The shares of the highest filled and the lowest empty state are means over any states that are degenerate with them. Those within 0.3 eV can differ, since a flatter band nearby can outweigh that state.", "The rest of the states lies in shells that aren't named, such as most elements' outer s, or in no orbital, as between the atoms. Most metals' empty p shells aren't projected on, so their neighbours' counts and shares take in part of that weight.", "The empty d shell of Sr is projected on for the shares, and not for the counts.", "The d shell of Sr is wide enough to take in part of the neighbours' states, so its weight in the filled states can be too high.", "The remaining notes are on the crystal's structure and ground state.", "The gap in r²SCAN+rVV10 is typically 20 to 30% too narrow, by our tests."], "structure": {"cell": {"a": 6.688, "b": 13.432, "c": 11.88, "beta": 123.93}, "sites": [["Sr", "2a", 0, 0, 0], ["Sr", "4e", 0.1994, 0.1627, 0.3796], ["As", "4e", 0.0228, 0.1418, 0.6368], ["As", "4e", 0.2509, 0.2222, 0.1298], ["As", "4e", 0.2725, 0.5097, 0.1859], ["As", "4e", 0.3002, 0.0773, 0.8757], ["As", "4e", 0.342, 0.7136, 0.7209], ["As", "4e", 0.3518, 0.6809, 0.5223], ["As", "4e", 0.4008, 0.5504, 0.8263]], "relaxed_in": "r²SCAN+rVV10", "starting_structure": "a guess, made by putting other elements into another crystal's structure, and relaxing or resizing it with learned potentials"}, "values": {"filled_shells": {"As 4s": {"electrons_per_atom": 1.7, "centre_eV": -10.26, "lower_mark_eV": -13.6, "upper_mark_eV": -4.9}, "As 4p": {"electrons_per_atom": 3.5, "centre_eV": -2.8, "lower_mark_eV": -8.0, "upper_mark_eV": -0.6}}, "shares_within_0.3_eV_of_the_valence_band_top_percent": {"As 4p": 87, "Sr 4d": 7, "As 4s": 3, "the rest": 3}, "shares_within_0.3_eV_of_the_conduction_band_bottom_percent": {"As 4p": 62, "Sr 4d": 16, "As 4s": 14, "the rest": 7}, "shares_of_the_highest_filled_state_percent": {"As 4p": 90, "Sr 4d": 4, "As 4s": 3, "the rest": 3}, "shares_of_the_lowest_empty_state_percent": {"As 4p": 60, "Sr 4d": 17, "As 4s": 17, "the rest": 7}}, "ground_state": {"method": "r²SCAN+rVV10", "program": "our DFT code", "energy_above_hull_meV_per_atom": 24, "magnetic_order": "none"}, "run_times": {"this_property": ["Our DFT code, r²SCAN+rVV10 single point with density of states, 2 runs (34 atoms, 36 k-points, 270-point k-mesh for the density of states): 2.7 to 5.4 min each on 16 vCPUs.", "Of these, the runs added for the analysis of the shells (methods run: r²SCAN+rVV10) used 86 vCPU-minutes.", "Of these, the runs added for the analysis of the band edges (methods run: r²SCAN+rVV10) used 43 vCPU-minutes.", "A calculation may also rest on runs that weren't added for it."]}}